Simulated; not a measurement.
{"material": "Fm-3m PbS(110) on P4₂/mnm MnF₂(100)", "family": "junctions of semiconductors and insulators", "design": {"substrate": "MnF2", "film": "PbS", "fit": 1}, "method": "One abrupt interface between two stoichiometric slabs in vacuum, at 0 K, with the film strained to the substrate. Indices are on the axes of each space group's standard setting. Each crystal was relaxed beforehand in r²SCAN+rVV10 in VASP. The learned potential PET-MAD ranked its faces and endings, and with D3 chose the arrangement, and but for magnetic metals and some other magnets set the film's thinning and inner displacements and each slab's far face, which DFT holds as they are. r²SCAN+rVV10 in our DFT code (PAW, 480 eV, dipole correction) relaxed up to 6 Å on each side of the interface, and the same atoms of each slab alone, for up to three pairs of endings. The values are those of the pair with the highest work of separation less the cost of its two cuts, which is the potential's less what the bare slabs gain in DFT. Band edges are those of the unstrained bulk crystals in HSE06, plus any spin–orbit shift, lined up by the atoms' potentials in each slab's middle, and followed to the interface along any field there. The spin–orbit shifts of PbS are HSE06's own, on that build. They're how far the whole zone's edges move, against the mean potential, when the coupling is turned on.", "check_against_measurements": {"summary": "The valence offsets were compared with published measurements on 103 pairs, whatever face was measured, and the conduction offsets on 40, many of them derived from measured gaps. They were 0.91 and 0.93 eV off (root mean square). Half of the valence offsets were within 0.38 eV, but 19 missed by over 1 eV, and the worst by 3.9 eV. Sorted afterwards, those with a face that is said to be made neutral by a partly filled plane, or with a warning of a field, did no better than predicting no change, and those with a gap of over 6 eV were about 1.2 eV off. The work and the dipole are unchecked. About a fifth of the library was added after this comparison: most of its magnets, ordered alloys and semimetals, every crystal of over 24 atoms, and those with Pr, Nd or a noble gas.", "properties": {"valence offset": {"bar": "missed, with a mean error in a change of 0.92 eV, against a bar of 0.35 and 1.76 for predicting no change", "least_change_taken_as_resolved": "0.95 eV"}, "conduction offset": {"bar": "missed, with a mean error in a change of 0.70 eV, against a bar of 0.35 and 1.42 for predicting no change", "least_change_taken_as_resolved": "0.95 eV"}}}, "known_limit": "Our DFT code often warns that a k-mesh, which is shifted off Γ, lacks the crystal's symmetry. For 107 bulk crystals with that warning, the HSE06 gaps were within 0.1 eV of VASP's. Its effect on the slabs is untested.", "warnings": ["HSE06 can miss a magnet's gap by over 1 eV. It makes those of iron(III)'s and chromium(III)'s oxides too wide, and those of manganese(II)'s compounds too narrow.", "Nothing tests how far the two crystals would react in time, or whether this interface could be grown. Other faces, endings or oxygen contents can give very different values."], "caution": "Some of these results are doubtful; see the notes after them.", "substrate": {"formula": "MnF2", "space_group": "P4_2/mnm", "lattice_lengths_A": [4.835, 4.835, 3.29], "face": "(100)", "cells_in_the_ending": 1, "outer_planes_before_relaxing": "F, Mn at 0.9 Å, F at 1.9 Å, F at 2.4 Å", "on_the_relaxed_bare_face": "each element's outermost atom lies at a depth of 0.0 Å for F and 0.9 Å for Mn", "space_group_note": "The group is that without the spins. The cell was relaxed in a magnetic order of lower symmetry.", "hse06_gap_eV": 4.81, "r2scan_rvv10_gap_without_spin_orbit_coupling_eV": 2.88, "spin_orbit_coupling_included": false, "bare_ionisation_energy_eV": 7.55, "bare_electron_affinity_eV": 2.74}, "film": {"formula": "PbS", "space_group": "Fm-3m", "lattice_lengths_A": [5.944, 5.944, 5.944], "face": "(110)", "cells_in_the_ending": 1, "outer_planes_before_relaxing": "PbS, PbS at 2.1 Å", "on_the_relaxed_bare_face": "each element's outermost atom lies at a depth of 0.0 Å for Pb and 0.1 Å for S", "note": "The lattice lengths are the unstrained crystal's, and the bare levels the strained film's.", "hse06_gap_eV": 0.3, "r2scan_rvv10_gap_without_spin_orbit_coupling_eV": 0.59, "spin_orbit_coupling_included": true, "bare_ionisation_energy_eV": 4.53, "bare_electron_affinity_eV": 4.23}, "fit": "2 cells of PbS(110) on 3 of MnF₂(100), with [001] along [01-1], in 47.7 Å² and 116 atoms; the film is strained by −0.4% and −4.2% in the plane and +2.4% along its normal", "values": {"valence_offset_eV": 1.61, "conduction_offset_eV": -2.9, "work_of_separation_J_per_m2": 0.48, "shortest_distance_across_A": 2.42, "interface_dipole_eV": -1.41, "alignment": "straddling (type I), with the lower conduction edge in PbS and the higher valence edge in PbS"}, "standard_errors": {}, "definitions": {"valence_offset_eV": "The film's valence edge less the substrate's.", "conduction_offset_eV": "The film's conduction edge less the substrate's.", "work_of_separation_J_per_m2": "The energy to part the interface into two relaxed slabs, with the film still strained.", "shortest_distance_across_A": "The shortest distance between an atom of the substrate and one of the film.", "interface_dipole_eV": "How far joining raises the film's levels against the substrate's, from where a common vacuum level puts them."}, "search": ["the learned potential PET-MAD, with D3's dispersion, relaxed 32 placings, and has a work of separation of 0.58 J/m² for this one", "MnF₂ ends, before relaxing and in one cell of its face, in F, Mn at 0.9 Å, F at 1.9 Å, F at 2.4 Å", "PbS ends, before relaxing and in one cell of its face, in PbS, PbS at 2.1 Å", "the potential has no spin, and was given Zn in place of Mn", "in the search, magnetic MnF₂ kept its bulk's structure throughout"], "other_endings": [], "bonding": "shortest distance across 2.42 Å (Pb–F, the film's atom first); contacts within 1.17 times their covalent radii and 0.7 Å of both atoms' shortest: S–Mn 4.2 per nm² at 2.54–2.65 Å", "magnetism": ["bulk MnF₂ is antiferromagnetic, with 4.6 µB on Mn, which came lowest from 7 collinear starts in VASP's r²SCAN before it was relaxed, by 15 meV for each magnetic atom; longer and non-collinear orders weren't tried, and the real crystal's may differ", "in our DFT code's spheres, which differ from VASP's, its magnetic atoms nearest the interface have 4.0 to 4.2 µB on Mn, against 4.1 µB on Mn at the bare face; inside the slab they have 4.2 µB on Mn", "MnF₂'s cells are counted as magnetic ones, and its slab's moments needn't cancel", "with spins started as in the bulk, the joined cell has 0.0 µB, and its parts 0.0"], "moments_of_the_structures_atoms_bohr_magnetons": [-0.07, -4.18, -0.02, 0.02, 4.2, 0.03, -0.03, -4.2, -0.03, 0.03, 4.2, 0.03, -0.03, -4.2, -0.03, 0.03, 4.19, 0.03, -0.03, -4.2, -0.04, 0.03, 4.13, 0.06, -0.07, -4.18, -0.02, 0.02, 4.2, 0.03, -0.03, -4.2, -0.03, 0.03, 4.2, 0.03, -0.03, -4.2, -0.03, 0.03, 4.2, 0.03, -0.02, -4.21, -0.01, 0.03, 4.17, 0.07, -0.07, -4.18, -0.02, 0.02, 4.2, 0.03, -0.03, -4.2, -0.03, 0.03, 4.2, 0.03, -0.03, -4.2, -0.03, 0.03, 4.2, 0.02, -0.03, -4.17, -0.03, 0.02, 4.01, 0.08, 0.0, -0.0, 0.0, 0.0, 0.0, 0.0, 0.0, 0.0, 0.0, 0.0, 0.0, 0.0, 0.0, 0.0, 0.0, 0.0, 0.0, 0.0, 0.01, 0.01, 0.0, 0.01, 0.0, -0.0, 0.0, 0.0, 0.0, 0.0, 0.0, 0.0, 0.0, 0.0, 0.0, 0.0, 0.0, 0.0, 0.0, 0.0, 0.0, 0.0, 0.01, 0.0, 0.0, 0.01], "structure": {"cell_A": [[3.29, 4.835, 0.0], [-6.579, 4.835, 0.0], [0.0, 0.0, 56.0]], "symbols": "F Mn F F Mn F F Mn F F Mn F F Mn F F Mn F F Mn F F Mn F F Mn F F Mn F F Mn F F Mn F F Mn F F Mn F F Mn F F Mn F F Mn F F Mn F F Mn F F Mn F F Mn F F Mn F F Mn F F Mn F Pb S Pb S Pb S Pb S Pb S Pb S Pb S Pb S Pb S Pb S Pb S Pb S Pb S Pb S Pb S Pb S Pb S Pb S Pb S Pb S Pb S Pb S", "substrate_atoms": 72, "positions_from_the_learned_potential_A": [[-3.29, 6.31, 6.86], [-1.64, 7.25, 7.81], [-3.29, 8.2, 8.75], [-1.64, 5.78, 9.28], [-3.29, 9.67, 10.22], [-4.93, 3.89, 11.17], [-3.29, 6.31, 11.69], [-1.64, 7.25, 12.64], [-3.29, 8.2, 13.59], [-1.64, 5.78, 14.11], [-3.29, 9.67, 15.06], [-4.93, 3.89, 16.01], [-3.29, 6.31, 16.53], [-1.64, 7.25, 17.48], [-3.29, 8.2, 18.43], [-1.64, 5.78, 18.95], [0.0, 0.0, 19.9], [-4.93, 3.89, 20.84], [-3.29, 6.31, 21.36], [-1.64, 7.25, 22.31], [-3.29, 8.2, 23.26], [-1.64, 5.78, 23.78], [-3.29, 4.84, 24.73], [-4.93, 3.89, 25.68], [-0.0, 1.47, 6.86], [1.64, 2.42, 7.81], [0.0, 3.37, 8.75], [-4.93, 5.78, 9.28], [-0.0, 4.84, 10.22], [1.64, 3.89, 11.17], [-0.0, 1.47, 11.69], [1.64, 2.42, 12.64], [0.0, 3.37, 13.59], [-4.93, 5.78, 14.11], [-0.0, 4.84, 15.06], [1.64, 3.89, 16.01], [-0.0, 1.47, 16.53], [1.64, 2.42, 17.48], [0.0, 3.37, 18.43], [-4.93, 5.78, 18.95], [-0.0, 4.84, 19.9], [1.64, 3.89, 20.84], [0.0, 1.47, 21.36], [1.64, 2.42, 22.31], [-0.0, 3.37, 23.26], [-4.93, 5.78, 23.78], [0.0, 0.0, 24.73], [1.64, 3.89, 25.68], [0.0, 6.31, 6.86], [-1.64, 2.42, 7.81], [-3.29, 3.37, 8.75], [1.64, 5.78, 9.28], [-3.29, 4.84, 10.22], [-1.64, 3.89, 11.17], [0.0, 6.31, 11.69], [-1.64, 2.42, 12.64], [-3.29, 3.37, 13.59], [1.64, 5.78, 14.11], [-3.29, 4.84, 15.06], [-1.64, 3.89, 16.01], [0.0, 6.31, 16.53], [-1.64, 2.42, 17.48], [-3.29, 3.37, 18.43], [1.64, 5.78, 18.95], [-3.29, 4.84, 19.9], [-1.64, 3.89, 20.84], [0.0, 6.31, 21.36], [-1.64, 2.42, 22.31], [-3.29, 3.37, 23.26], [1.64, 5.78, 23.78], [-0.0, 4.84, 24.73], [-1.64, 3.89, 25.68], [-1.16, 7.73, 49.14], [-2.91, 5.1, 49.06], [-4.5, 6.39, 47.17], [-2.88, 8.81, 47.25], [-1.22, 7.59, 44.81], [-2.86, 5.18, 44.78], [-4.5, 6.4, 42.75], [-2.86, 8.81, 42.75], [-1.21, 7.61, 40.6], [-2.86, 5.19, 40.6], [-4.5, 6.4, 38.45], [-2.86, 8.81, 38.45], [-1.21, 7.61, 36.29], [-2.86, 5.19, 36.29], [-4.5, 6.4, 34.14], [-2.86, 8.81, 34.14], [-1.27, 7.61, 31.95], [-2.86, 5.16, 31.94], [-5.07, 6.29, 29.15], [-2.79, 8.6, 29.63], [-0.99, 7.65, 27.71], [-2.99, 5.26, 27.89], [2.13, 5.31, 49.14], [0.38, 2.68, 49.06], [-1.21, 3.98, 47.17], [0.4, 6.39, 47.25], [2.07, 5.18, 44.81], [0.43, 2.77, 44.78], [-1.21, 3.98, 42.75], [0.43, 6.4, 42.75], [2.08, 5.19, 40.6], [0.43, 2.77, 40.6], [-1.21, 3.98, 38.45], [0.43, 6.4, 38.45], [2.08, 5.19, 36.29], [0.43, 2.77, 36.29], [-1.21, 3.98, 34.14], [0.43, 6.4, 34.14], [2.07, 5.22, 32.08], [0.41, 2.8, 32.17], [-1.35, 4.13, 29.91], [0.53, 6.51, 29.96], [1.66, 4.64, 27.95], [-0.07, 1.44, 26.82]], "relaxed_positions_A": [[-3.29, 6.31, 6.86], [-1.64, 7.25, 7.81], [-3.29, 8.2, 8.75], [-1.64, 5.78, 9.28], [-3.29, 9.67, 10.22], [-4.93, 3.89, 11.17], [-3.29, 6.31, 11.69], [-1.64, 7.25, 12.64], [-3.29, 8.2, 13.59], [-1.64, 5.78, 14.11], [-3.29, 9.67, 15.06], [-4.93, 3.89, 16.01], [-3.29, 6.31, 16.53], [-1.64, 7.25, 17.48], [-3.29, 8.2, 18.43], [-1.64, 5.78, 18.95], [0.0, 0.0, 19.9], [-4.92, 3.86, 20.81], [-3.23, 6.26, 21.43], [-1.67, 7.35, 22.4], [-3.34, 8.43, 23.13], [-1.69, 6.0, 24.01], [-3.27, 4.73, 24.87], [-5.06, 3.69, 25.4], [0.0, 1.47, 6.86], [1.64, 2.42, 7.81], [0.0, 3.37, 8.75], [-4.93, 5.78, 9.28], [0.0, 4.84, 10.22], [1.64, 3.89, 11.17], [0.0, 1.47, 11.69], [1.64, 2.42, 12.64], [0.0, 3.37, 13.59], [-4.93, 5.78, 14.11], [0.0, 4.84, 15.06], [1.64, 3.89, 16.01], [0.0, 1.47, 16.53], [1.64, 2.42, 17.48], [0.0, 3.37, 18.43], [-4.93, 5.78, 18.95], [0.0, 4.84, 19.9], [1.65, 3.81, 20.76], [0.01, 1.37, 21.45], [1.69, 2.39, 22.3], [0.01, 3.47, 22.96], [-4.82, 5.9, 23.94], [0.01, 0.15, 24.74], [1.6, 3.83, 25.37], [0.0, 6.31, 6.86], [-1.64, 2.42, 7.81], [-3.29, 3.37, 8.75], [1.64, 5.78, 9.28], [-3.29, 4.84, 10.22], [-1.64, 3.89, 11.17], [0.0, 6.31, 11.69], [-1.64, 2.42, 12.64], [-3.29, 3.37, 13.59], [1.64, 5.78, 14.11], [-3.29, 4.84, 15.06], [-1.64, 3.89, 16.01], [0.0, 6.31, 16.53], [-1.64, 2.42, 17.48], [-3.29, 3.37, 18.43], [1.64, 5.78, 18.95], [-3.29, 4.84, 19.9], [-1.66, 3.8, 20.74], [-0.07, 6.22, 21.47], [-1.68, 2.42, 22.25], [-3.27, 3.5, 23.17], [1.58, 5.93, 23.84], [-0.02, 4.78, 24.47], [-1.51, 3.78, 25.29], [-1.36, 7.34, 48.81], [-3.11, 4.71, 48.72], [-4.7, 6.0, 46.83], [-3.09, 8.42, 46.92], [-1.43, 7.2, 44.47], [-3.06, 4.79, 44.45], [-4.71, 6.01, 42.42], [-3.06, 8.42, 42.42], [-1.42, 7.22, 40.27], [-3.06, 4.8, 40.27], [-4.71, 6.01, 38.11], [-3.06, 8.42, 38.11], [-1.42, 7.22, 35.96], [-3.06, 4.8, 35.96], [-4.71, 6.01, 33.81], [-3.06, 8.42, 33.81], [-1.49, 7.17, 31.66], [-3.08, 4.71, 31.54], [-5.03, 5.87, 29.11], [-2.92, 8.18, 29.31], [-1.24, 7.13, 27.37], [-3.09, 4.91, 27.5], [1.93, 4.92, 48.81], [0.18, 2.29, 48.72], [-1.41, 3.59, 46.83], [0.2, 6.0, 46.92], [1.86, 4.79, 44.47], [0.23, 2.38, 44.45], [-1.42, 3.59, 42.42], [0.23, 6.01, 42.42], [1.87, 4.8, 40.27], [0.23, 2.38, 40.27], [-1.42, 3.59, 38.11], [0.23, 6.01, 38.11], [1.87, 4.8, 35.96], [0.23, 2.38, 35.96], [-1.42, 3.59, 33.81], [0.23, 6.01, 33.81], [1.85, 4.81, 31.79], [0.23, 2.43, 31.79], [-1.5, 3.61, 29.53], [0.24, 6.08, 29.68], [1.54, 4.33, 27.74], [-0.23, 1.4, 26.93]], "largest_force_eV_per_A": 0.074}, "notes_on_the_results": {"warnings": ["Spin–orbit coupling may close or invert PbS's gap, so its edges may be out by a few tenths of an eV.", "The comparison with measurements had no search of the whole zone, and took every spin–orbit shift from r²SCAN, so it doesn't test how the edges of PbS are found here."]}, "run_times": ["structure search with the learned potential PET-MAD and D3 (116 atoms): 281 s on 16 vCPUs (AMD EPYC).", "r²SCAN+rVV10 potentials and edges of a bulk crystal in our DFT code, 2 runs (2 to 6 atoms): 5 to 6 s each on 16 vCPUs (AMD EPYC).", "HSE06 band edges of a bulk crystal in our DFT code, 2 runs (2 to 6 atoms): 8 to 20 s each on 16 vCPUs (AMD EPYC, Intel Xeon).", "r²SCAN+rVV10 relaxation of a slab in our DFT code, 4 runs (44 to 116 atoms): 23 to 3,915 s each on 16 vCPUs (AMD EPYC, Intel Xeon).", "r²SCAN+rVV10 single point of a slab in our DFT code (116 atoms): 213 s on 60 vCPUs (Intel Xeon).", "r²SCAN+rVV10 single point of a slab in our DFT code, 2 runs (44 to 72 atoms): 43 to 96 s each on 16 vCPUs (AMD EPYC, Intel Xeon).", "HSE06 band edges of MnF₂, at listed points and over the zone, in our DFT code (6 atoms): 16 s on 16 vCPUs (Intel Xeon).", "HSE06 band edges of PbS, at listed points and over the zone, in our DFT code (2 atoms): 9 s on 16 vCPUs (AMD EPYC).", "HSE06 band edges of PbS over the zone, without and with spin–orbit coupling, each started from r²SCAN, in our DFT code (2 atoms): 54 s on 16 vCPUs (Intel Xeon)."]}